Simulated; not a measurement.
{"formula": "LaGaN", "space_group": "R-3m", "property": "Bader charges", "method": {"name": "r²SCAN, with Bader's analysis of the density", "program": "our DFT code", "known_error": "In our tests on over 100 crystals, our DFT code's and VASP's mean charges of an element differed by 0.01 e in the median, and by about 0.3 e at most, in perchlorates, where our DFT code's match a calculation with all the electrons."}, "notes": ["A Bader charge is not an oxidation state: in a salt it's usually smaller, and in an alloy it also counts how the atoms share the space.", "Our own script averages the atoms' charges, and gives any maximum of the density on a bond between two like atoms of a non-metal or metalloid to those atoms.", "Electrons between the atoms, as in an electride, count as an atom's unless the density has a maximum there."], "caution": "The crystal's structure or ground state is in some doubt; see the notes after the results.", "values": {"mean_charges_e": {"La": 1.78, "Ga": -0.08, "N": -1.7}, "mean_basin_volumes_Å3": {"La": 21.3, "Ga": 19.3, "N": 17.2}}, "structure": {"cell": {"a": 4.38, "c": 20.887}, "sites": [["La", "6c", 0, 0, 0.1036], ["Ga", "6c", 0, 0, 0.3183], ["N", "6c", 0, 0, 0.2198]], "relaxed_in": "r²SCAN", "starting_structure": "a guess, made by putting other elements into another crystal's structure, and relaxing or resizing it with learned potentials"}, "ground_state": {"method": "r²SCAN", "program": "our DFT code", "energy_above_hull_meV_per_atom": 0, "magnetic_order": "none"}, "notes_on_the_results": {"notes": ["The remaining notes are on the crystal's structure and ground state.", "The ground state's bands, in r²SCAN, touch or overlap only slightly, and that functional can close a real gap."]}, "run_times": {"this_property": ["Our DFT code, r²SCAN single point with Bader charges (6 atoms, 864 k-points): 16 s on 4 vCPUs (AMD EPYC)."]}}